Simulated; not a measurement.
{"formula": "CaLaP", "space_group": "I4/mmm", "property": "plasma frequency and Fermi velocity", "method": {"name": "r²SCAN+rVV10", "program": "The DFT code and BoltzTraP2 26.3.1", "known_error": "In our tests on 28 metals, its plasma frequencies missed the measured ones by 13% in the median and were mostly too high, most of all in the magnets Fe and FeSn, at 1.7 and 2.6 times the measured."}, "notes": ["BoltzTraP2 interpolated the bands from 459 irreducible k-points. The sums over the Fermi surface are at 300 K, without spin–orbit coupling. The plasma frequency is Drude's, unscreened. All electrons are taken to have one mean free path λ, which isn't calculated. Correlations that make electrons heavier are left out.", "These are the figures of the magnetic order that is given, and can change much with that order."], "caution": "The crystal's structure or ground state is in some doubt; see the notes after the results.", "values": {"plasma_frequency_eV": 2.06, "rms_fermi_velocity_1e5_m_per_s": 2.23, "resistivity_times_mean_free_path_1e-16_ohm_m2": 33.2, "lowest_plasma_frequency_eV": 0.41, "highest_plasma_frequency_eV": 2.5, "resistivity_times_mean_free_path_along_best_axis_1e-16_ohm_m2": 22.9, "resistivity_times_mean_free_path_along_worst_axis_1e-16_ohm_m2": 342}, "structure": {"cell": {"a": 4.39, "c": 16.294}, "sites": [["Ca", "4c", 0, 0.5, 0], ["La", "4e", 0, 0, 0.1808], ["P", "4e", 0, 0, 0.3709]], "relaxed_in": "r²SCAN+rVV10", "starting_structure": "a guess, made by putting other elements into a structure that a learned potential had relaxed, and scaling its cell"}, "ground_state": {"method": "r²SCAN+rVV10", "program": "dft", "energy_above_hull_meV_per_atom": 100, "magnetic_order": "antiferromagnetic"}, "notes_on_the_results": {"notes": ["The plasma frequency is 2.50 eV in the ab plane and 0.41 along c, with a root mean square of 2.06. On their own k-mesh, these sums have 0.85 states per eV and atom at the Fermi level.", "The resistivity times λ is 22.9 × 10⁻¹⁶ Ω m² in the ab plane and 342 along c, with a harmonic mean of 33.2.", "The remaining notes are on the crystal's structure and ground state.", "Only some starts reach its moments, and DFT often gives such a metal moments that the real one lacks, so this one's may not be real."]}, "run_times": {"this_property": ["r²SCAN+rVV10 single point with band energies, 7 runs (12 atoms, 363 k-points, spin-polarised): from 29 s (bands at 40 k-points) to 55 s (bands at 320 k-points) on 16 vCPUs (AMD EPYC), summing to 5.0 min.", "BoltzTraP2, band interpolation and Boltzmann transport, 4 runs (12 atoms, 12 bands): from 3 s (40 irreducible k-points) to 5 s (459 irreducible k-points) on 4 vCPUs (AMD EPYC), summing to 14 s.", "Together these used 81 vCPU-minutes."]}}